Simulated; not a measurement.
{"property": "how strain changes a point defect's energies", "host": "monoclinic ZrO2", "formula": "ZrO2", "defect": "Al on a site of Zr paired with Ge on a site of Zr", "symbol": "Al_Zr–Ge_Zr", "method": "Plane-wave PAW DFT, in a supercell of 144 sites with one k-point away from Γ, Gaussian smearing of 0.01 eV and no symmetry, at 0 K and without vibrations, dispersion or spin–orbit coupling. Each charge starts from its own lowest site, structure and spin, which a search of many sites, rebonded shapes and random moves had found in r²SCAN and HSE06, without strain and with an older build. HSE06 relaxed the atoms to 0.005 eV/Å without strain, and to 0.01 at each strain of the series. DD-r²SCAN and r²SCAN each moved the atoms again, without strain. Each method has its own lattice and elastic constants, and its cutoff's middle is 510 eV in HSE06, 570 eV in DD-r²SCAN and 570 eV in r²SCAN. DD-r²SCAN is a dielectric-dependent global hybrid on r²SCAN, whose 20.6% of exact exchange is the inverse of r²SCAN's optical permittivity. Each relaxed cell was searched for lower electronic states. A strained one starts from the unstrained structure and magnetic order, so another form may come lower under strain. Dipoles come from the stress less the perfect supercell's, averaged over the defect's own symmetry. Charged formation energies have Kumagai and Oba's correction, with r²SCAN's static permittivity and its slope in the strain. Their dipoles take the band edge's own slope, in place of the program's estimated offset.", "known_error": "Against measurements, and as a share of their mean size, HSE06 missed the volumes of 12 dopants in Si, Ge, GaAs and diamond by 20% on average, the pressure shifts of 16 levels in Si, Ge, GaAs and InP by 19%, and the traceless dipoles of 6 defects in Si and diamond by 26%, with every clear sign right. Most of those levels' shifts are largely the band's own. No other host was checked, and so no oxide or nitride.", "definitions": "Strain and stress are positive in tension. The conventional cell's a lies along x and its b in the plane of x and y, and tensors are listed as xx, yy, zz, yz, xz and xy. The elastic dipole is minus the formation energy's slope in the strain, with the atoms' chemical potentials fixed. The relaxation volume is that energy's slope in the pressure, where 1 Å³ is 6.24 meV/GPa. It's the crystal's change of volume at a fixed number of sites. An atom's listed neighbours are only its nearest, and may leave out bonds that are over about a tenth longer. A charged defect's values depend on where its electrons go, and have the Fermi level tied to the valence band's top unless they name the conduction band. Where a strain splits either edge, dipoles and slopes take its mean, while the series takes the highest valence state and the lowest conduction one. Under biaxial strain the crystal is a film on the named plane with a free face, and under uniaxial stress a bar along the named direction with free sides, both by linear elasticity. The values hold only for the printed form and its copies under the host's symmetry. Any form on an unlike site or along an unlike bond wasn't strained, though it can lie close in energy and have slopes of the other sign.", "notes": ["By the search it can also take the charge 0, +1 and +2, at which it wasn't strained."], "host_crystal": {"space_group": "P2_1/c", "a_b_c_Å": {"HSE06": [5.15, 5.197, 5.323], "DD-r²SCAN": [5.135, 5.199, 5.305], "r²SCAN": [5.153, 5.225, 5.33]}, "β_in_HSE06_degrees": 99.6, "volume_per_atom_Å3": {"HSE06": 11.71, "DD-r²SCAN": 11.65, "r²SCAN": 11.8}, "bulk_modulus_GPa": {"HSE06": 203, "DD-r²SCAN": 185, "r²SCAN": 176}, "elastic_constants_in_HSE06_GPa": {"C11": 344, "C12": 177, "C13": 107, "C15": 45, "C22": 393, "C23": 170, "C25": -6, "C33": 293, "C35": 1, "C44": 87, "C46": -10, "C55": 92, "C66": 130}, "band_gap_eV": {"HSE06": 5.3, "DD-r²SCAN": 6.02, "r²SCAN": 4.15}, "gap_under_pressure_meV_per_GPa": {"HSE06": -3.6, "DD-r²SCAN": 1.9, "r²SCAN": 0.8}, "dipole_to_add_per_unit_charge_for_the_conduction_band_in_HSE06_eV": [0.1, 3.7, -3.5, 0.0, -2.1, 0.0]}, "states": [{"charge": -1, "net_spin_μB": 0, "structure_in_HSE06": {"point_group_within_0.1_Å": "1", "in_words": "One Al has 5 O at 1.88 to 2.03 Å and 1 O at 2.26 Å, and lies 0.23 Å from a site of Zr, which in the perfect crystal has 7 neighbours at a mean 2.15 Å. One Ge has 5 O at 1.82 to 1.93 Å, and lies 0.22 Å from a site of Zr, which in the perfect crystal has 7 neighbours at a mean 2.15 Å. The host's other largest moves are O by 0.46 Å, O by 0.44 Å, O by 0.40 Å and O by 0.38 Å.", "nearest_atoms_Å": ["Ge -0.25 1.51 1.36", "Al 0.25 -1.51 -1.36", "O -1.12 2.87 2.20", "O -1.71 0.40 1.12", "O 0.60 0.34 2.57", "O -1.27 -0.42 -1.53", "O 1.12 -0.46 -0.02", "O -0.69 -2.91 -0.45", "O -0.39 -2.20 -3.04", "O 1.32 2.39 0.66", "O -0.84 2.14 -0.36", "O 1.84 -2.58 -2.04", "O 1.48 0.03 -2.48", "O 1.24 2.77 3.34", "O 1.71 -2.85 0.71"]}, "Bader_charges_and_volumes_in_HSE06": "Al +2.59 e and 3.5 Å³; Ge +2.53 e and 6.9 Å³; the perfect host's O -1.36 e and 12.7 Å³; the perfect host's Zr +2.73 e and 9.8 Å³", "elastic_dipole_eV": {"HSE06": [-9.4, -18.7, -2.0, 1.9, 1.7, -0.7], "DD-r²SCAN": [-8.7, -21.6, 0.6, 2.2, 1.4, -0.9], "r²SCAN": [-7.7, -20.0, 0.8, 2.1, 1.5, -0.8]}, "relaxation_volume_Å3": {"HSE06": -5.9, "DD-r²SCAN": -3.4, "r²SCAN": -3.3}, "relaxation_volume_with_the_Fermi_level_at_the_conduction_band_Å3": {"HSE06": -5.3, "DD-r²SCAN": -3.7, "r²SCAN": -3.4}, "slopes_of_the_formation_energy": {"meV_per_%_of_biaxial_strain": {"(0 0 1)": {"HSE06": 268, "DD-r²SCAN": 314, "r²SCAN": 290}}, "meV_per_%_of_strain_under_uniaxial_stress": {"[1 0 0]": {"HSE06": 25, "DD-r²SCAN": 0, "r²SCAN": 0}}}}, {"charge": -3, "net_spin_μB": 0, "structure_in_HSE06": {"point_group_within_0.1_Å": "1", "in_words": "One Al has 6 O at 1.86 to 2.08 Å, and lies 0.26 Å from a site of Zr, which in the perfect crystal has 7 neighbours at a mean 2.15 Å. One Ge has 3 O at 1.97 to 2.01 Å, and lies 0.47 Å from a site of Zr, which in the perfect crystal has 7 neighbours at a mean 2.15 Å. The host's other largest moves are O by 0.46 Å and O by 0.41 Å.", "nearest_atoms_Å": ["Al 1.18 1.31 -0.33", "Ge -1.17 -1.31 0.34", "O -0.40 2.30 -0.45", "O 0.46 -0.17 0.61", "O 0.52 0.57 -2.00", "O -0.36 -2.91 -0.47", "O -0.77 -2.09 2.14", "O 1.95 2.45 1.19", "O 2.31 2.73 -1.34", "O 2.78 0.18 -1.00", "O 2.69 -0.07 1.80"]}, "Bader_charges_and_volumes_in_HSE06": "Al +2.59 e and 3.5 Å³; Ge +1.43 e and 13.6 Å³", "elastic_dipole_eV": {"HSE06": [16.8, -4.1, 3.0, -0.2, 2.9, -5.0], "DD-r²SCAN": [19.8, -5.8, 8.6, -0.3, 2.4, -5.2], "r²SCAN": [18.4, -5.7, 7.8, -0.2, 2.5, -4.9]}, "relaxation_volume_Å3": {"HSE06": 5.6, "DD-r²SCAN": 11.0, "r²SCAN": 10.4}, "relaxation_volume_with_the_Fermi_level_at_the_conduction_band_Å3": {"HSE06": 7.3, "DD-r²SCAN": 10.0, "r²SCAN": 10.0}, "slopes_of_the_formation_energy": {"meV_per_%_of_biaxial_strain": {"(0 0 1)": {"HSE06": -86, "DD-r²SCAN": -45, "r²SCAN": -40}}, "meV_per_%_of_strain_under_uniaxial_stress": {"[1 0 0]": {"HSE06": -165, "DD-r²SCAN": -208, "r²SCAN": -190}}}}], "levels": [{"transition": "(-1/-3)", "notes": ["These charges' lowest forms are different centres, on unlike sites, along unlike axes or with their parts exchanged. So this level and its shifts hold only if the defect can move from one to the other."], "above_the_valence_band_eV": {"HSE06": 3.92, "DD-r²SCAN": 4.42, "r²SCAN": 3.15}, "growth_of_its_distance_from_the_valence_band_meV_per_GPa": {"HSE06": 36, "DD-r²SCAN": 45, "r²SCAN": 43}, "growth_of_its_distance_from_the_conduction_band_meV_per_GPa": {"HSE06": -39, "DD-r²SCAN": -43, "r²SCAN": -42}}], "agreement_of_the_methods": "Each of the defect's volumes and slopes has 3 methods. Of the 10 that aren't close to zero, they differ on the sign of 1 (the uniaxial slope for the charge -1 on [1 0 0]), and their range is a median 31% of the largest size. They agree on the order of the charges' volumes.", "series_in_HSE06": {"hydrostatic_pressure": {"volume_change_%": [-1.5, 0.0, 1.5], "pressure_GPa": [2.91, 0.0, -3.05], "band_gap_eV": [5.294, 5.296, 5.311], "charge_-1": {"change_in_formation_energy_meV": [-99, 0, 114], "mean_distance_from_Al_to_its_5_nearest_O_Å": [1.933, 1.933, 1.932], "mean_distance_from_Ge_to_its_5_nearest_O_Å": [1.879, 1.882, 1.885]}, "charge_-3": {"change_in_formation_energy_meV": [137, 0, -84], "mean_distance_from_Al_to_its_6_nearest_O_Å": [1.976, 1.983, 1.991], "mean_distance_from_Ge_to_its_3_nearest_O_Å": [1.995, 1.993, 1.993]}, "(-1/-3)_between_different_centres_above_the_valence_band_eV": [4.042, 3.924, 3.825]}, "biaxial_strain_on_(0 0 1)": {"strain_%": [-2.0, -1.0, 0.0, 1.0, 2.0], "stress_GPa": [-8.19, -4.09, 0.0, 3.97, 7.74], "volume_change_per_unit_strain": 1.05, "band_gap_eV": [5.553, 5.396, 5.296, 5.226, 5.17], "rise_of_the_valence_top_beyond_its_mean_slope_meV": [-42, -12, 0, -10, -36], "charge_-1": {"change_in_formation_energy_meV": [-633, -295, 0, 238, 410], "mean_distance_from_Al_to_its_5_nearest_O_Å": [1.918, 1.927, 1.933, 1.936, 1.938], "mean_distance_from_Ge_to_its_5_nearest_O_Å": [1.872, 1.877, 1.882, 1.886, 1.89]}, "charge_-3": {"change_in_formation_energy_meV": [196, 95, 0, -84, -176], "mean_distance_from_Al_to_its_6_nearest_O_Å": [1.962, 1.972, 1.983, 1.993, 2.004], "mean_distance_from_Ge_to_its_3_nearest_O_Å": [1.98, 1.987, 1.993, 1.998, 2.002]}, "(-1/-3)_between_different_centres_above_the_valence_band_eV": [4.339, 4.119, 3.924, 3.763, 3.631]}, "uniaxial_stress_along_[1 0 0]": {"strain_%": [-1.0, 0.0, 1.0], "stress_GPa": [-2.3, 0.0, 2.43], "volume_change_per_unit_strain": 0.47, "band_gap_eV": [5.296, 5.296, 5.285], "charge_-1": {"change_in_formation_energy_meV": [-22, 0, 29], "mean_distance_from_Al_to_its_5_nearest_O_Å": [1.931, 1.933, 1.934], "mean_distance_from_Ge_to_its_5_nearest_O_Å": [1.88, 1.882, 1.883]}, "charge_-3": {"change_in_formation_energy_meV": [166, 0, -162], "mean_distance_from_Al_to_its_6_nearest_O_Å": [1.982, 1.983, 1.985], "mean_distance_from_Ge_to_its_3_nearest_O_Å": [1.997, 1.993, 1.989]}, "(-1/-3)_between_different_centres_above_the_valence_band_eV": [4.018, 3.924, 3.829]}}, "run_times": ["HSE06 relaxation and search for lower states of the perfect supercell, in the DFT code (144 atoms): 37 s on one H200.", "HSE06 relaxation and search for lower states, in the DFT code, 2 runs (144 atoms): 34 to 35 s each on one H100.", "HSE06 relaxations and searches for lower states under strain of the perfect supercell, in the DFT code, 2 runs (144 atoms): 54 to 107 s each on one H100.", "HSE06 relaxations and searches for lower states under strain of the perfect supercell, in the DFT code (144 atoms): 51 s on one H200.", "HSE06 relaxations and searches for lower states under strain, in the DFT code, 2 runs (144 atoms): 216 to 221 s each on one H100.", "DD-r²SCAN relaxation and search for lower states of the perfect supercell, in the DFT code (144 atoms): 49 s on one H200.", "DD-r²SCAN relaxation and search for lower states, in the DFT code, 2 runs (144 atoms): 45 to 46 s each on one H100.", "r²SCAN relaxation and search for lower states of the perfect supercell, in the DFT code (144 atoms): 147 s on 8 vCPUs (AMD EPYC).", "r²SCAN relaxation and search for lower states, in the DFT code, 2 runs (144 atoms): 292 to 322 s each on 8 vCPUs (AMD EPYC 9755)."]}